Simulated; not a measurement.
{"material": "Ia-3 Tm₂O₃(110) on P-43m Cu₃TaTe₄(110)", "family": "junctions of semiconductors and insulators", "design": {"substrate": "Cu3TaTe4", "film": "Tm2O3", "fit": 1}, "method": "One abrupt interface between two stoichiometric slabs in vacuum, at 0 K, with the film strained to the substrate. Indices are on the axes of each space group's standard setting. Each crystal was relaxed beforehand in r²SCAN+rVV10 in VASP. The learned potential PET-MAD ranked its faces and endings, and with D3 chose the arrangement, and but for magnetic metals and some other magnets set the film's thinning and inner displacements and each slab's far face, which DFT holds as they are. r²SCAN+rVV10 in our DFT code (PAW, 480 eV, dipole correction) relaxed up to 6 Å on each side of the interface, and the same atoms of each slab alone, for up to three pairs of endings. The values are those of the pair with the highest work of separation less the cost of its two cuts, which is the potential's less what the bare slabs gain in DFT. Band edges are those of the unstrained bulk crystals in HSE06, plus any spin–orbit shift from r²SCAN in VASP, lined up by the atoms' potentials in each slab's middle, and followed to the interface along any field there.", "check_against_measurements": {"summary": "The valence offsets were compared with published measurements on 103 pairs, whatever face was measured, and the conduction offsets on 40, many of them derived from measured gaps. They were 0.91 and 0.93 eV off (root mean square). Half of the valence offsets were within 0.38 eV, but 19 missed by over 1 eV, and the worst by 3.9 eV. Sorted afterwards, those with a face that is said to be made neutral by a partly filled plane, or with a warning of a field, did no better than predicting no change, and those with a gap of over 6 eV were about 1.2 eV off. The work and the dipole are unchecked. About a fifth of the library was added after this comparison: most of its magnets, ordered alloys and semimetals, every crystal of over 24 atoms, and those with Pr, Nd or a noble gas.", "properties": {"valence offset": {"bar": "missed, with a mean error in a change of 0.92 eV, against a bar of 0.35 and 1.76 for predicting no change", "least_change_taken_as_resolved": "0.95 eV"}, "conduction offset": {"bar": "missed, with a mean error in a change of 0.70 eV, against a bar of 0.35 and 1.42 for predicting no change", "least_change_taken_as_resolved": "0.95 eV"}}}, "known_limit": "Where our DFT code holds a lanthanide's 4f shell in the core, it uses pslibrary's PAW files with an added f projector. That projector was set by agreement with VASP, so a repeat in VASP isn't wholly independent.", "warnings": ["The 4f electrons of Tm are held in the core, as for a trivalent atom, by pslibrary's PAW files with an added f projector that was set by agreement with VASP.", "Only those faces of Tm₂O₃ that have small cells were tried, so it may have one of lower energy.", "Nothing tests how far the two crystals would react in time, or whether this interface could be grown. Other faces, endings or oxygen contents can give very different values."], "caution": "Some of these results are doubtful; see the notes after them.", "substrate": {"formula": "Cu3TaTe4", "space_group": "P-43m", "lattice_lengths_A": [5.907, 5.907, 5.907], "face": "(110)", "cells_in_the_ending": 1, "outer_planes_before_relaxing": "CuTe, CuTaTe₂ at 2.2 Å (the cut goes through a plane of Cu₂Te₂, and leaves it partly filled, with CuTe)", "on_the_relaxed_bare_face": "each element's outermost atom lies at a depth of 0.0 Å for Te, 0.5 Å for Cu and 2.2 Å for Ta", "hse06_gap_eV": 1.63, "r2scan_rvv10_gap_without_spin_orbit_coupling_eV": 1.26, "spin_orbit_coupling_included": true, "bare_ionisation_energy_eV": 4.85, "bare_electron_affinity_eV": 3.22}, "film": {"formula": "Tm2O3", "space_group": "Ia-3", "lattice_lengths_A": [10.362, 10.362, 10.362], "face": "(110)", "cells_in_the_ending": 1, "outer_planes_before_relaxing": "Tm₃O₃, TmO₃ at 0.4 Å, TmO₃ at 1.9 Å, Tm₃O₂ at 2.2 Å", "on_the_relaxed_bare_face": "each element's outermost atom lies at a depth of 0.0 Å for O and 0.0 Å for Tm", "note": "The lattice lengths are the unstrained crystal's, and the bare levels the strained film's.", "hse06_gap_eV": 5.64, "r2scan_rvv10_gap_without_spin_orbit_coupling_eV": 4.57, "spin_orbit_coupling_included": true, "bare_ionisation_energy_eV": 6.02, "bare_electron_affinity_eV": 0.37}, "fit": "2 cells of Tm₂O₃(110) on 3 of Cu₃TaTe₄(110), with [001] along [1-11], in 148.1 Å² and 344 atoms; the film is strained by −1.3% and −1.3% in the plane and +1.4% along its normal", "values": {"valence_offset_eV": -2.21, "conduction_offset_eV": 1.8, "work_of_separation_J_per_m2": 0.8, "shortest_distance_across_A": 1.92, "interface_dipole_eV": -1.05, "alignment": "straddling (type I), with the lower conduction edge in Cu₃TaTe₄ and the higher valence edge in Cu₃TaTe₄"}, "standard_errors": {}, "definitions": {"valence_offset_eV": "The film's valence edge less the substrate's.", "conduction_offset_eV": "The film's conduction edge less the substrate's.", "work_of_separation_J_per_m2": "The energy to part the interface into two relaxed slabs, with the film still strained.", "shortest_distance_across_A": "The shortest distance between an atom of the substrate and one of the film.", "interface_dipole_eV": "How far joining raises the film's levels against the substrate's, from where a common vacuum level puts them."}, "search": ["the learned potential PET-MAD, with D3's dispersion, relaxed 64 placings of 2 pairs of endings, and has a work of separation of 0.89 J/m² for this one", "Cu₃TaTe₄ ends, before relaxing and in one cell of its face, in CuTe, CuTaTe₂ at 2.2 Å (the cut goes through a plane of Cu₂Te₂, and leaves it partly filled, with CuTe)", "Tm₂O₃ ends, before relaxing and in one cell of its face, in Tm₃O₃, TmO₃ at 0.4 Å, TmO₃ at 1.9 Å, Tm₃O₂ at 2.2 Å", "the potential has no spin, and was given Y in place of Tm"], "other_endings": ["in the same DFT with Tm₂O₃ ending in TmO₃, Tm₃O₂ at 0.4 Å, O at 0.6 Å, Tm₃O₃ at 2.0 Å, which ranks 0.05 J/m² behind: valence offset −2.07 eV, conduction offset +1.94 eV, dipole −0.70 eV and work of separation 0.75 J/m², with a bare ionisation energy of 6.22 eV for Tm₂O₃ and O–Cu nearest across (its joined cell's furthest atom, of Te, moved 1.43 Å; less sure, for a rearranged joined cell)"], "bonding": "shortest distance across 1.92 Å (O–Cu, the film's atom first); contacts within 1.17 times their covalent radii and 0.7 Å of both atoms' shortest: O–Cu 3.4 per nm² at 1.92–2.26 Å, Tm–Te 3.4 per nm² at 3.00–3.57 Å", "structure": {"cell_A": [[5.907, 8.354, 0.0], [-11.815, 8.354, 0.0], [0.0, 0.0, 57.6]], "symbols": "Te Cu Cu Ta Te Te Te Cu Cu Te Cu Ta Te Te Te Cu Cu Te Cu Ta Te Te Te Cu Cu Te Cu Ta Te Te Te Cu Cu Te Cu Ta Te Te Te Cu Cu Te Cu Ta Te Te Cu Te Te Cu Cu Ta Te Te Te Cu Cu Te Cu Ta Te Te Te Cu Cu Te Cu Ta Te Te Te Cu Cu Te Cu Ta Te Te Te Cu Cu Te Cu Ta Te Te Te Cu Cu Te Cu Ta Te Te Cu Te Te Cu Cu Ta Te Te Te Cu Cu Te Cu Ta Te Te Te Cu Cu Te Cu Ta Te Te Te Cu Cu Te Cu Ta Te Te Te Cu Cu Te Cu Ta Te Te Te Cu Cu Te Cu Ta Te Te Cu Te O Tm O O Tm Tm O O Tm O Tm O O O Tm Tm O O O Tm O Tm O O Tm Tm O O Tm O Tm O O O Tm Tm O O O Tm O Tm O O Tm Tm O O Tm O Tm O O O Tm Tm O O O Tm O Tm O O Tm Tm O O Tm O Tm O O O Tm Tm O O O Tm O Tm O O Tm Tm O O Tm O Tm O O O Tm Tm O O O Tm O Tm O O Tm Tm O O Tm O Tm O O O Tm Tm O O O Tm O Tm O O Tm Tm O O Tm O Tm O O O Tm Tm O O O Tm O Tm O O Tm Tm O O Tm O Tm O O O Tm Tm O O O Tm O Tm O O Tm Tm O O Tm O Tm O O O Tm Tm O O O Tm O Tm O O Tm Tm O O Tm O Tm O O O Tm Tm O O O Tm", "substrate_atoms": 144, "positions_from_the_learned_potential_A": [[-1.4, 8.41, 6.69], [-2.77, 10.39, 7.22], [-5.9, 8.35, 8.88], [-2.95, 8.34, 8.88], [-4.53, 10.57, 8.96], [-4.45, 14.55, 8.82], [-1.43, 12.53, 10.9], [-2.99, 14.61, 10.96], [-2.93, 10.43, 11.0], [-1.42, 8.33, 11.05], [-5.91, 12.53, 13.06], [-2.95, 12.53, 13.06], [-4.48, 14.69, 13.06], [-4.48, 10.37, 13.06], [-1.42, 8.35, 15.08], [-2.95, 10.44, 15.15], [-8.86, 6.27, 15.15], [-1.42, 12.53, 15.23], [-5.91, 8.35, 17.24], [-2.95, 8.35, 17.24], [-4.48, 10.52, 17.24], [-4.48, 14.54, 17.24], [-1.42, 12.53, 19.25], [-8.86, 6.27, 19.33], [-2.95, 10.44, 19.33], [-1.42, 8.35, 19.4], [-5.91, 12.53, 21.42], [-2.95, 12.53, 21.42], [-4.48, 14.69, 21.42], [-4.48, 10.37, 21.42], [-1.42, 8.35, 23.43], [-2.95, 10.44, 23.51], [-8.86, 6.27, 23.51], [-1.42, 12.53, 23.58], [-5.91, 8.35, 25.6], [-2.95, 8.35, 25.6], [-4.48, 10.52, 25.6], [-4.48, 14.54, 25.6], [-1.34, 12.39, 27.46], [-8.7, 6.19, 27.6], [-3.02, 10.33, 27.65], [-1.46, 8.31, 27.79], [-5.72, 12.88, 29.37], [-2.95, 12.27, 29.55], [-3.87, 14.73, 30.0], [-4.85, 10.45, 29.59], [-2.09, 13.67, 31.55], [-1.51, 11.08, 31.42], [-7.31, 8.41, 6.69], [-8.68, 10.39, 7.22], [-11.8, 8.35, 8.88], [-8.86, 8.34, 8.88], [1.38, 2.21, 8.96], [1.46, 6.2, 8.82], [-7.33, 12.53, 10.9], [2.92, 6.25, 10.96], [-8.84, 10.43, 11.0], [-7.33, 8.33, 11.05], [0.0, 4.18, 13.06], [-8.86, 12.53, 13.06], [1.42, 6.34, 13.06], [-10.39, 10.37, 13.06], [-7.33, 8.35, 15.08], [-8.86, 10.44, 15.15], [2.95, 6.27, 15.15], [-7.33, 12.53, 15.23], [0.0, 0.0, 17.24], [-8.86, 8.35, 17.24], [1.42, 2.16, 17.24], [1.42, 6.19, 17.24], [-7.33, 12.53, 19.25], [2.95, 6.27, 19.33], [-8.86, 10.44, 19.33], [-7.33, 8.35, 19.4], [0.0, 4.18, 21.42], [2.95, 4.18, 21.42], [1.42, 6.34, 21.42], [-10.39, 10.37, 21.42], [-7.33, 8.35, 23.43], [-8.86, 10.44, 23.51], [2.95, 6.27, 23.51], [-7.33, 12.53, 23.58], [0.0, 0.0, 25.6], [-8.86, 8.35, 25.6], [1.42, 2.16, 25.6], [1.42, 6.19, 25.6], [-7.37, 12.66, 27.4], [2.91, 6.38, 27.64], [-8.84, 10.52, 27.75], [-7.32, 8.37, 27.75], [0.22, 4.16, 29.54], [3.13, 4.55, 29.7], [1.34, 6.51, 29.69], [-9.88, 10.59, 30.18], [2.77, 6.73, 31.81], [-6.95, 13.63, 31.49], [4.51, 8.41, 6.69], [-2.77, 2.04, 7.22], [0.01, 8.35, 8.88], [2.96, 8.34, 8.88], [1.38, 10.57, 8.96], [-4.45, 6.2, 8.82], [-1.43, 4.18, 10.9], [-2.99, 6.25, 10.96], [-2.93, 2.08, 11.0], [4.49, 8.33, 11.05], [-5.91, 4.18, 13.06], [-2.95, 4.18, 13.06], [-4.48, 6.34, 13.06], [1.42, 10.37, 13.06], [4.48, 8.35, 15.08], [-2.95, 2.09, 15.15], [-2.95, 6.27, 15.15], [-1.42, 4.18, 15.23], [0.0, 8.35, 17.24], [2.95, 8.35, 17.24], [1.42, 10.52, 17.24], [-4.48, 6.19, 17.24], [-1.42, 4.18, 19.25], [-2.95, 6.27, 19.33], [-2.95, 2.09, 19.33], [4.48, 8.35, 19.4], [-5.91, 4.18, 21.42], [-2.95, 4.18, 21.42], [-4.48, 6.34, 21.42], [1.42, 10.37, 21.42], [4.48, 8.35, 23.43], [-2.95, 2.09, 23.51], [-2.95, 6.27, 23.51], [-1.42, 4.18, 23.58], [0.0, 8.35, 25.6], [2.95, 8.35, 25.6], [1.42, 10.52, 25.6], [-4.48, 6.19, 25.6], [-1.4, 4.22, 27.52], [-3.04, 6.24, 27.78], [-2.88, 2.1, 27.63], [4.53, 8.37, 27.75], [0.05, 12.31, 29.72], [-2.83, 4.09, 29.76], [-4.48, 6.16, 30.06], [1.66, 10.23, 29.84], [-3.26, 5.27, 32.18], [-1.08, 3.9, 31.72], [0.17, 7.21, 50.91], [-3.28, 11.12, 50.77], [-2.79, 9.01, 50.86], [-5.52, 5.55, 50.73], [-0.5, 9.23, 50.57], [-3.51, 5.01, 50.5], [-1.39, 4.65, 50.72], [-7.17, 9.55, 50.36], [2.23, 7.34, 50.35], [-1.26, 11.35, 50.3], [-0.68, 6.18, 49.17], [-4.12, 3.81, 48.87], [-4.09, 10.64, 48.84], [-2.94, 6.29, 48.89], [-3.27, 8.48, 48.75], [2.59, 4.29, 48.8], [-5.41, 8.07, 48.57], [-0.98, 8.41, 48.6], [1.44, 6.15, 48.61], [-6.28, 10.15, 48.46], [1.7, 3.05, 47.14], [-3.27, 5.0, 47.04], [-0.98, 5.19, 47.07], [1.42, 9.13, 46.86], [2.42, 7.15, 46.8], [-3.46, 11.35, 46.79], [-5.42, 5.2, 46.74], [-3.0, 9.14, 46.58], [-0.72, 9.33, 46.56], [-5.68, 11.3, 46.47], [2.27, 4.16, 45.13], [-5.42, 8.2, 45.03], [-3.01, 5.94, 45.03], [1.4, 6.26, 44.97], [-0.73, 5.83, 44.87], [-6.61, 10.04, 44.87], [-1.02, 7.98, 44.77], [0.14, 3.72, 44.72], [0.13, 10.55, 44.71], [-3.3, 8.09, 44.61], [-2.79, 2.99, 43.34], [-6.27, 7.02, 43.27], [3.19, 4.81, 43.25], [-2.71, 9.56, 43.09], [-3.47, 5.08, 43.01], [-0.52, 9.26, 43.01], [1.67, 8.95, 42.94], [-1.27, 5.35, 42.78], [-0.66, 3.14, 42.75], [-4.15, 7.17, 42.69], [-6.59, 10.42, 41.42], [-1.16, 7.97, 41.31], [1.78, 6.44, 41.31], [-0.01, 10.54, 41.26], [2.65, 4.33, 41.16], [-3.29, 8.47, 41.16], [0.52, 3.9, 41.05], [-3.94, 4.22, 41.0], [-4.47, 10.31, 41.0], [-0.35, 6.0, 40.9], [-4.23, 7.22, 39.62], [-0.33, 9.16, 39.56], [-6.9, 9.33, 39.53], [-1.53, 4.95, 39.37], [-3.47, 11.35, 39.3], [2.44, 7.17, 39.3], [-2.46, 9.39, 39.23], [2.92, 5.01, 39.06], [-3.66, 5.17, 39.04], [0.24, 7.11, 38.97], [-3.65, 8.33, 37.61], [0.47, 4.04, 37.55], [-0.05, 10.08, 37.5], [-4.5, 10.44, 37.47], [-6.65, 9.98, 37.35], [-0.66, 5.91, 37.35], [-3.98, 3.81, 37.24], [-5.8, 7.85, 37.19], [-2.81, 6.36, 37.2], [2.6, 3.92, 37.12], [0.23, 7.16, 35.71], [-3.36, 11.21, 35.7], [-2.77, 8.97, 35.65], [-5.65, 5.38, 35.51], [-0.52, 9.25, 35.41], [-3.42, 5.08, 35.42], [-1.23, 4.84, 35.36], [-7.12, 9.51, 35.18], [2.35, 7.33, 35.03], [-1.19, 11.36, 35.14], [-0.65, 6.33, 33.78], [-4.15, 3.89, 33.54], [-4.16, 10.63, 33.73], [-2.92, 6.43, 33.72], [-3.23, 8.58, 33.5], [2.6, 4.21, 33.62], [-5.4, 8.16, 33.42], [-0.98, 8.45, 33.42], [1.47, 6.02, 33.32], [-6.14, 10.2, 33.28], [-8.69, 7.21, 50.91], [-0.33, 2.77, 50.77], [0.16, 0.65, 50.86], [3.34, 5.55, 50.73], [-9.36, 9.23, 50.57], [-6.46, 13.37, 50.5], [-4.34, 13.0, 50.72], [1.69, 9.55, 50.36], [-6.63, 7.34, 50.35], [1.69, 2.99, 50.3], [-3.64, 14.53, 49.17], [-7.07, 12.16, 48.87], [-1.14, 2.29, 48.84], [-5.9, 14.65, 48.89], [5.59, 8.48, 48.75], [-0.37, 12.65, 48.8], [3.45, 8.07, 48.57], [-9.84, 8.41, 48.6], [-7.42, 6.15, 48.61], [2.58, 10.15, 48.46], [-1.26, 11.41, 47.14], [-6.22, 13.36, 47.04], [-3.93, 13.55, 47.07], [-7.44, 9.13, 46.86], [-6.44, 7.15, 46.8], [-0.51, 3.0, 46.79], [3.44, 5.2, 46.74], [-0.04, 0.79, 46.58], [-9.58, 9.33, 46.56], [-2.72, 2.95, 46.47], [-0.69, 12.51, 45.13], [3.44, 8.2, 45.03], [-5.96, 14.29, 45.03], [-7.46, 6.26, 44.97], [-3.68, 14.18, 44.87], [2.26, 10.04, 44.87], [-9.89, 7.98, 44.77], [-2.81, 12.07, 44.72], [-8.73, 10.55, 44.71], [5.56, 8.09, 44.61], [-5.74, 11.34, 43.34], [2.59, 7.02, 43.27], [-5.67, 4.81, 43.25], [0.25, 1.2, 43.09], [-6.42, 13.43, 43.01], [-9.38, 9.26, 43.01], [-7.19, 8.95, 42.94], [-4.23, 13.7, 42.78], [-3.62, 11.49, 42.75], [4.71, 7.17, 42.69], [2.27, 10.42, 41.42], [-10.02, 7.97, 41.31], [-7.08, 6.44, 41.31], [-8.87, 10.54, 41.26], [-0.31, 12.69, 41.16], [5.57, 8.47, 41.16], [-2.43, 12.25, 41.05], [-6.89, 12.57, 41.0], [-1.52, 1.95, 41.0], [-3.3, 14.36, 40.9], [4.63, 7.22, 39.62], [-9.19, 9.16, 39.56], [1.96, 9.33, 39.53], [-4.48, 13.31, 39.37], [-0.52, 2.99, 39.3], [-6.42, 7.17, 39.3], [0.5, 1.03, 39.23], [-5.94, 5.01, 39.06], [-6.61, 13.52, 39.04], [-8.62, 7.11, 38.97], [5.22, 8.32, 37.63], [-2.47, 12.39, 37.53], [-8.93, 10.09, 37.49], [-1.56, 2.08, 37.53], [2.22, 9.97, 37.33], [-3.64, 14.25, 37.35], [-6.97, 12.16, 37.31], [3.06, 7.86, 37.15], [-5.77, 14.7, 37.25], [-0.34, 12.27, 37.13], [-8.71, 7.16, 35.69], [-0.43, 2.85, 35.78], [0.22, 0.65, 35.72], [3.14, 5.35, 35.48], [-9.38, 9.28, 35.4], [-6.44, 13.39, 35.46], [-4.23, 13.16, 35.37], [1.71, 9.57, 35.1], [-6.54, 7.35, 35.07], [1.68, 3.01, 35.11], [-3.78, 14.72, 33.84], [-7.2, 11.96, 33.93], [-1.45, 2.12, 34.02], [-5.98, 14.9, 34.01], [-0.33, 0.24, 33.57], [-0.33, 12.66, 33.7], [3.33, 8.14, 33.09], [-9.95, 8.51, 33.41], [-7.54, 5.99, 33.28], [2.57, 10.22, 33.19]], "relaxed_positions_A": [[-1.4, 8.41, 6.69], [-2.77, 10.39, 7.22], [-5.9, 8.35, 8.88], [-2.95, 8.34, 8.88], [-4.53, 10.57, 8.96], [-4.45, 14.55, 8.82], [-1.43, 12.53, 10.9], [-2.99, 14.61, 10.96], [-2.93, 10.43, 11.0], [-1.42, 8.33, 11.05], [-5.91, 12.53, 13.06], [-2.95, 12.53, 13.06], [-4.48, 14.69, 13.06], [-4.48, 10.37, 13.06], [-1.42, 8.35, 15.08], [-2.95, 10.44, 15.15], [-8.86, 6.27, 15.15], [-1.42, 12.53, 15.23], [-5.91, 8.35, 17.24], [-2.95, 8.35, 17.24], [-4.48, 10.52, 17.24], [-4.48, 14.54, 17.24], [-1.42, 12.53, 19.25], [-8.86, 6.27, 19.33], [-2.95, 10.44, 19.33], [-1.42, 8.35, 19.4], [-5.91, 12.53, 21.42], [-2.95, 12.53, 21.42], [-4.48, 14.69, 21.42], [-4.48, 10.37, 21.42], [-1.42, 8.35, 23.43], [-2.95, 10.44, 23.51], [-8.86, 6.27, 23.51], [-1.42, 12.53, 23.58], [-5.91, 8.35, 25.6], [-2.95, 8.35, 25.6], [-4.48, 10.52, 25.6], [-4.48, 14.54, 25.6], [-1.34, 12.42, 27.47], [-8.72, 6.21, 27.64], [-2.98, 10.36, 27.63], [-1.45, 8.31, 27.78], [-5.72, 12.82, 29.44], [-2.95, 12.28, 29.56], [-3.9, 14.73, 30.03], [-4.78, 10.41, 29.57], [-2.16, 13.72, 31.64], [-1.56, 11.2, 31.48], [-7.31, 8.41, 6.69], [-8.68, 10.39, 7.22], [-11.8, 8.35, 8.88], [-8.86, 8.34, 8.88], [1.38, 2.21, 8.96], [1.46, 6.2, 8.82], [-7.33, 12.53, 10.9], [2.92, 6.25, 10.96], [-8.84, 10.43, 11.0], [-7.33, 8.33, 11.05], [0.0, 4.18, 13.06], [-8.86, 12.53, 13.06], [1.42, 6.34, 13.06], [-10.39, 10.37, 13.06], [-7.33, 8.35, 15.08], [-8.86, 10.44, 15.15], [2.95, 6.27, 15.15], [-7.33, 12.53, 15.23], [0.0, 0.0, 17.24], [-8.86, 8.35, 17.24], [1.42, 2.16, 17.24], [1.42, 6.19, 17.24], [-7.33, 12.53, 19.25], [2.95, 6.27, 19.33], [-8.86, 10.44, 19.33], [-7.33, 8.35, 19.4], [0.0, 4.18, 21.42], [2.95, 4.18, 21.42], [1.42, 6.34, 21.42], [-10.39, 10.37, 21.42], [-7.33, 8.35, 23.43], [-8.86, 10.44, 23.51], [2.95, 6.27, 23.51], [-7.33, 12.53, 23.58], [0.0, 0.0, 25.6], [-8.86, 8.35, 25.6], [1.42, 2.16, 25.6], [1.42, 6.19, 25.6], [-7.36, 12.67, 27.43], [2.92, 6.38, 27.65], [-8.82, 10.53, 27.71], [-7.31, 8.37, 27.74], [0.18, 4.23, 29.57], [3.07, 4.5, 29.7], [1.36, 6.53, 29.71], [-10.03, 10.56, 30.02], [2.8, 6.72, 31.86], [-7.03, 13.45, 31.55], [4.51, 8.41, 6.69], [-2.77, 2.04, 7.22], [0.01, 8.35, 8.88], [2.96, 8.34, 8.88], [1.38, 10.57, 8.96], [-4.45, 6.2, 8.82], [-1.43, 4.18, 10.9], [-2.99, 6.25, 10.96], [-2.93, 2.08, 11.0], [4.49, 8.33, 11.05], [-5.91, 4.18, 13.06], [-2.95, 4.18, 13.06], [-4.48, 6.34, 13.06], [1.42, 10.37, 13.06], [4.48, 8.35, 15.08], [-2.95, 2.09, 15.15], [-2.95, 6.27, 15.15], [-1.42, 4.18, 15.23], [0.0, 8.35, 17.24], [2.95, 8.35, 17.24], [1.42, 10.52, 17.24], [-4.48, 6.19, 17.24], [-1.42, 4.18, 19.25], [-2.95, 6.27, 19.33], [-2.95, 2.09, 19.33], [4.48, 8.35, 19.4], [-5.91, 4.18, 21.42], [-2.95, 4.18, 21.42], [-4.48, 6.34, 21.42], [1.42, 10.37, 21.42], [4.48, 8.35, 23.43], [-2.95, 2.09, 23.51], [-2.95, 6.27, 23.51], [-1.42, 4.18, 23.58], [0.0, 8.35, 25.6], [2.95, 8.35, 25.6], [1.42, 10.52, 25.6], [-4.48, 6.19, 25.6], [-1.44, 4.22, 27.55], [-3.04, 6.25, 27.79], [-2.9, 2.09, 27.65], [4.53, 8.38, 27.75], [0.04, 12.3, 29.73], [-2.86, 4.11, 29.78], [-4.52, 6.17, 30.09], [1.63, 10.25, 29.86], [-3.29, 5.34, 32.21], [-1.13, 3.97, 31.74], [0.17, 7.22, 50.75], [-3.28, 11.13, 50.61], [-2.79, 9.02, 50.7], [-5.52, 5.57, 50.57], [-0.51, 9.24, 50.41], [-3.51, 5.02, 50.34], [-1.39, 4.66, 50.56], [-7.18, 9.56, 50.19], [2.23, 7.35, 50.18], [-1.27, 11.36, 50.14], [-0.69, 6.19, 49.01], [-4.12, 3.82, 48.7], [-4.1, 10.65, 48.68], [-2.95, 6.31, 48.72], [-3.27, 8.49, 48.59], [2.58, 4.3, 48.64], [-5.42, 8.08, 48.41], [-0.99, 8.42, 48.44], [1.43, 6.16, 48.44], [-6.28, 10.16, 48.29], [1.69, 3.06, 46.98], [-3.27, 5.01, 46.88], [-0.98, 5.21, 46.9], [1.42, 9.14, 46.7], [2.41, 7.17, 46.64], [-3.47, 11.36, 46.63], [-5.43, 5.21, 46.57], [-3.0, 9.15, 46.42], [-0.72, 9.34, 46.39], [-5.68, 11.31, 46.3], [2.26, 4.17, 44.97], [-5.43, 8.22, 44.87], [-3.01, 5.95, 44.86], [1.39, 6.27, 44.81], [-0.73, 5.84, 44.71], [-6.61, 10.06, 44.71], [-1.03, 7.99, 44.61], [0.13, 3.73, 44.55], [0.12, 10.56, 44.55], [-3.31, 8.1, 44.45], [-2.8, 3.0, 43.17], [-6.28, 7.03, 43.11], [3.19, 4.82, 43.09], [-2.71, 9.57, 42.93], [-3.47, 5.09, 42.85], [-0.52, 9.27, 42.85], [1.66, 8.96, 42.78], [-1.28, 5.36, 42.61], [-0.67, 3.15, 42.59], [-4.15, 7.18, 42.53], [-6.6, 10.43, 41.25], [-1.17, 7.98, 41.15], [1.78, 6.45, 41.15], [-0.01, 10.55, 41.09], [2.64, 4.34, 40.99], [-3.3, 8.48, 40.99], [0.52, 3.91, 40.89], [-3.94, 4.23, 40.84], [-4.48, 10.32, 40.83], [-0.35, 6.02, 40.73], [-4.23, 7.24, 39.46], [-0.33, 9.17, 39.39], [-6.91, 9.34, 39.37], [-1.54, 4.96, 39.21], [-3.48, 11.36, 39.13], [2.43, 7.18, 39.13], [-2.46, 9.4, 39.06], [2.91, 5.02, 38.9], [-3.66, 5.18, 38.88], [0.23, 7.12, 38.81], [-3.67, 8.34, 37.53], [0.49, 4.06, 37.47], [-0.03, 10.11, 37.42], [-4.51, 10.45, 37.38], [-6.64, 10.0, 37.28], [-0.7, 5.89, 37.28], [-3.98, 3.8, 37.18], [-5.8, 7.89, 37.11], [-2.83, 6.38, 37.11], [2.61, 3.91, 37.06], [0.17, 7.19, 35.71], [-3.31, 11.23, 35.69], [-2.72, 9.02, 35.68], [-5.65, 5.39, 35.52], [-0.52, 9.26, 35.38], [-3.42, 5.06, 35.4], [-1.26, 4.81, 35.36], [-7.18, 9.46, 35.19], [2.28, 7.32, 35.04], [-1.17, 11.37, 35.1], [-0.69, 6.35, 33.85], [-4.16, 3.82, 33.63], [-4.19, 10.58, 33.82], [-2.94, 6.44, 33.8], [-3.26, 8.56, 33.64], [2.63, 4.26, 33.73], [-5.4, 8.15, 33.56], [-1.06, 8.44, 33.47], [1.4, 5.98, 33.43], [-6.15, 10.17, 33.43], [-8.69, 7.22, 50.75], [-0.33, 2.78, 50.61], [0.16, 0.66, 50.7], [3.34, 5.57, 50.57], [-9.37, 9.24, 50.41], [-6.47, 13.38, 50.34], [-4.35, 13.02, 50.56], [1.68, 9.56, 50.19], [-6.63, 7.35, 50.18], [1.68, 3.0, 50.14], [-3.64, 14.54, 49.01], [-7.08, 12.17, 48.7], [-1.14, 2.3, 48.68], [-5.9, 14.66, 48.72], [5.59, 8.49, 48.59], [-0.37, 12.66, 48.64], [3.45, 8.08, 48.41], [-9.85, 8.42, 48.44], [-7.43, 6.16, 48.44], [2.58, 10.16, 48.29], [-1.26, 11.42, 46.98], [-6.23, 13.37, 46.88], [-3.94, 13.56, 46.9], [-7.44, 9.14, 46.7], [-6.45, 7.17, 46.64], [-0.51, 3.01, 46.63], [3.43, 5.21, 46.57], [-0.05, 0.8, 46.42], [-9.59, 9.34, 46.39], [-2.73, 2.96, 46.3], [-0.69, 12.52, 44.97], [3.43, 8.22, 44.87], [-5.96, 14.3, 44.86], [-7.47, 6.27, 44.81], [-3.69, 14.19, 44.71], [2.25, 10.06, 44.71], [-9.89, 7.99, 44.61], [-2.82, 12.08, 44.55], [-8.74, 10.56, 44.55], [5.55, 8.1, 44.45], [-5.75, 11.35, 43.17], [2.58, 7.03, 43.11], [-5.67, 4.82, 43.09], [0.24, 1.22, 42.93], [-6.43, 13.44, 42.85], [-9.39, 9.27, 42.85], [-7.2, 8.96, 42.78], [-4.23, 13.71, 42.61], [-3.62, 11.5, 42.59], [4.71, 7.18, 42.53], [2.26, 10.43, 41.25], [-10.03, 7.98, 41.15], [-7.08, 6.45, 41.15], [-8.88, 10.55, 41.09], [-0.31, 12.7, 40.99], [5.56, 8.48, 40.99], [-2.44, 12.26, 40.89], [-6.9, 12.58, 40.84], [-1.52, 1.96, 40.83], [-3.31, 14.37, 40.73], [4.63, 7.24, 39.46], [-9.2, 9.17, 39.39], [1.95, 9.34, 39.37], [-4.49, 13.32, 39.21], [-0.52, 3.0, 39.13], [-6.43, 7.18, 39.13], [0.49, 1.04, 39.06], [-5.95, 5.02, 38.9], [-6.62, 13.54, 38.88], [-8.63, 7.12, 38.81], [5.19, 8.33, 37.55], [-2.45, 12.4, 37.45], [-8.9, 10.12, 37.43], [-1.57, 2.09, 37.43], [2.23, 9.99, 37.25], [-3.67, 14.23, 37.29], [-6.97, 12.15, 37.25], [3.05, 7.9, 37.07], [-5.78, 14.72, 37.16], [-0.33, 12.25, 37.07], [-8.77, 7.19, 35.7], [-0.4, 2.86, 35.75], [0.24, 0.68, 35.73], [3.16, 5.38, 35.5], [-9.4, 9.29, 35.4], [-6.42, 13.38, 35.45], [-4.24, 13.14, 35.37], [1.68, 9.53, 35.1], [-6.6, 7.33, 35.1], [1.7, 3.0, 35.09], [-3.79, 14.75, 33.91], [-7.2, 11.92, 34.05], [-1.44, 2.08, 34.07], [-5.96, 14.87, 34.03], [-0.35, 0.19, 33.69], [-0.3, 12.7, 33.75], [3.33, 8.11, 33.2], [-10.01, 8.49, 33.47], [-7.58, 5.99, 33.39], [2.61, 10.2, 33.29]], "largest_force_eV_per_A": 0.044}, "notes_on_the_results": {"warnings": ["Cu₃TaTe₄'s bare levels, and so the dipole, are those of its partly filled plane, and may be far from a real surface's. So may the line-up, where the crystals hardly bond.", "The joined cell has rearranged, moving an atom of Te in Cu₃TaTe₄ by 1.4 Å, and another search could end elsewhere."]}, "run_times": ["structure search with the learned potential PET-MAD and D3 (344 atoms): 1,531 s on 16 vCPUs (AMD EPYC).", "r²SCAN+rVV10 potentials and edges of a bulk crystal in our DFT code, 2 runs (8 to 40 atoms): 8 to 13 s each on 16 vCPUs (AMD EPYC).", "HSE06 band edges of a bulk crystal in our DFT code (8 atoms): 18 s on 16 vCPUs (AMD EPYC).", "HSE06 band edges of a bulk crystal in our DFT code (40 atoms): 82 s on 60 vCPUs (AMD EPYC).", "r²SCAN+rVV10 relaxation of a slab in our DFT code, 2 runs (344 atoms): 1,787 to 2,626 s each on 60 vCPUs (Intel Xeon).", "r²SCAN+rVV10 single point of a slab in our DFT code, 2 runs (344 atoms): 719 to 819 s each on 60 vCPUs (Intel Xeon).", "r²SCAN+rVV10 relaxation of a slab in our DFT code, 3 runs (144 to 200 atoms): 249 to 464 s each on 16 vCPUs (AMD EPYC, Intel Xeon).", "r²SCAN+rVV10 single point of a slab in our DFT code, 3 runs (144 to 200 atoms): 144 to 229 s each on 16 vCPUs (AMD EPYC, Intel Xeon)."]}